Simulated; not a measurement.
{"material": "I4₁/amd NbBO₄(100) on Fm-3m HfO₂(111)", "family": "junctions of semiconductors and insulators", "design": {"substrate": "HfO2 Fm-3m", "film": "NbBO4", "fit": 1}, "method": "One abrupt interface between two stoichiometric slabs in vacuum, at 0 K, with the film strained to the substrate. Indices are on the axes of each space group's standard setting. Each crystal was relaxed beforehand in r²SCAN+rVV10 in VASP. The learned potential PET-MAD ranked its faces and endings, and with D3 chose the arrangement, and but for magnetic metals and some other magnets set the film's thinning and inner displacements and each slab's far face, which DFT holds as they are. r²SCAN+rVV10 in our DFT code (PAW, 480 eV, dipole correction) relaxed up to 6 Å on each side of the interface, and the same atoms of each slab alone, for up to three pairs of endings. The values are those of the pair with the highest work of separation less the cost of its two cuts, which is the potential's less what the bare slabs gain in DFT. Band edges are those of the unstrained bulk crystals in HSE06, plus any spin–orbit shift from r²SCAN in VASP, lined up by the atoms' potentials in each slab's middle, and followed to the interface along any field there.", "check_against_measurements": {"summary": "The valence offsets were compared with published measurements on 103 pairs, whatever face was measured, and the conduction offsets on 40, many of them derived from measured gaps. They were 0.91 and 0.93 eV off (root mean square). Half of the valence offsets were within 0.38 eV, but 19 missed by over 1 eV, and the worst by 3.9 eV. Sorted afterwards, those with a face that is said to be made neutral by a partly filled plane, or with a warning of a field, did no better than predicting no change, and those with a gap of over 6 eV were about 1.2 eV off. The work and the dipole are unchecked. About a fifth of the library was added after this comparison: most of its magnets, ordered alloys and semimetals, every crystal of over 24 atoms, and those with Pr, Nd or a noble gas.", "properties": {"valence offset": {"bar": "missed, with a mean error in a change of 0.92 eV, against a bar of 0.35 and 1.76 for predicting no change", "least_change_taken_as_resolved": "0.95 eV"}, "conduction offset": {"bar": "missed, with a mean error in a change of 0.70 eV, against a bar of 0.35 and 1.42 for predicting no change", "least_change_taken_as_resolved": "0.95 eV"}}}, "known_limit": "Our DFT code often warns that a k-mesh, which is shifted off Γ, lacks the crystal's symmetry. For 107 bulk crystals with that warning, the HSE06 gaps were within 0.1 eV of VASP's. Its effect on the slabs is untested.", "warnings": ["Nothing tests how far the two crystals would react in time, or whether this interface could be grown. Other faces, endings or oxygen contents can give very different values."], "caution": "Some of these results are doubtful; see the notes after them.", "substrate": {"formula": "HfO2", "space_group": "Fm-3m", "lattice_lengths_A": [5.038, 5.038, 5.038], "face": "(111)", "cells_in_the_ending": 1, "outer_planes_before_relaxing": "O, Hf at 0.7 Å, O at 1.5 Å, O at 2.9 Å", "on_the_relaxed_bare_face": "each element's outermost atom lies at a depth of 0.0 Å for O and 0.8 Å for Hf", "hse06_gap_eV": 5.43, "r2scan_rvv10_gap_without_spin_orbit_coupling_eV": 4.29, "spin_orbit_coupling_included": true, "bare_ionisation_energy_eV": 7.87, "bare_electron_affinity_eV": 2.43}, "film": {"formula": "NbBO4", "space_group": "I4_1/amd", "lattice_lengths_A": [6.216, 6.216, 5.482], "face": "(100)", "cells_in_the_ending": 1, "outer_planes_before_relaxing": "O₂, Nb₂B₂O₄ at 1.1 Å, O₂ at 2.2 Å", "on_the_relaxed_bare_face": "each element's outermost atom lies at a depth of 0.0 Å for O, 1.0 Å for B and 1.1 Å for Nb", "note": "The lattice lengths are the unstrained crystal's, and the bare levels the strained film's.", "hse06_gap_eV": 4.3, "r2scan_rvv10_gap_without_spin_orbit_coupling_eV": 3.18, "spin_orbit_coupling_included": true, "bare_ionisation_energy_eV": 8.92, "bare_electron_affinity_eV": 4.61}, "fit": "2 cells of NbBO₄(100) on 6 of HfO₂(111), with [010] along [1-21], in 65.9 Å² and 270 atoms; the film is strained by −0.7% and −2.5% in the plane and +1.2% along its normal", "values": {"valence_offset_eV": 0.0, "conduction_offset_eV": -1.13, "work_of_separation_J_per_m2": 1.35, "shortest_distance_across_A": 1.9, "interface_dipole_eV": 1.05, "alignment": "between types I and II, as the two valence edges are nearly level"}, "standard_errors": {}, "definitions": {"valence_offset_eV": "The film's valence edge less the substrate's.", "conduction_offset_eV": "The film's conduction edge less the substrate's.", "work_of_separation_J_per_m2": "The energy to part the interface into two relaxed slabs, with the film still strained.", "shortest_distance_across_A": "The shortest distance between an atom of the substrate and one of the film.", "interface_dipole_eV": "How far joining raises the film's levels against the substrate's, from where a common vacuum level puts them."}, "search": ["the learned potential PET-MAD, with D3's dispersion, relaxed 32 placings, and has a work of separation of 1.15 J/m² for this one", "HfO₂ ends, before relaxing and in one cell of its face, in O, Hf at 0.7 Å, O at 1.5 Å, O at 2.9 Å", "NbBO₄ ends, before relaxing and in one cell of its face, in O₂, Nb₂B₂O₄ at 1.1 Å, O₂ at 2.2 Å"], "other_endings": [], "bonding": "shortest distance across 1.90 Å (Nb–O, the film's atom first); contacts within 1.17 times their covalent radii and 0.7 Å of both atoms' shortest: Nb–O 6.1 per nm² at 1.90–2.27 Å, O–Hf 6.1 per nm² at 2.10–2.16 Å", "structure": {"cell_A": [[0.0, 6.17, 0.0], [-10.687, 0.0, 0.0], [0.0, 0.0, 51.84]], "symbols": "O Hf O O Hf O O Hf O O Hf O O Hf O O Hf O O Hf O O Hf O O Hf O O Hf O O Hf O O Hf O O Hf O O Hf O O Hf O O Hf O O Hf O O Hf O O Hf O O Hf O O Hf O O Hf O O Hf O O Hf O O Hf O O Hf O O Hf O O Hf O O Hf O O Hf O O Hf O O Hf O O Hf O O Hf O O Hf O O Hf O O Hf O O Hf O O Hf O O Hf O O Hf O O Hf O O O Nb Nb B B O O O O O O O O Nb Nb B B O O O O O O O O Nb Nb B B O O O O O O O O Nb Nb B B O O O O O O O O Nb Nb B B O O O O O O O O Nb Nb B B O O O O O O O O Nb Nb B B O O O O O O O O Nb Nb B B O O O O O O O O Nb Nb B B O O O O O O O O Nb Nb B B O O O O O O O O Nb Nb B B O O O O O O O O Nb Nb B B O O O O O O", "substrate_atoms": 126, "positions_from_the_learned_potential_A": [[-7.12, 2.06, 6.7], [-7.13, 6.16, 7.5], [-5.34, 1.03, 8.23], [-7.12, 6.17, 9.64], [-5.35, 1.03, 10.38], [-7.12, 2.06, 11.11], [-5.34, 1.03, 12.57], [-7.12, 2.06, 13.3], [-7.12, 0.0, 14.03], [-7.12, 2.06, 15.48], [-7.12, 0.0, 16.21], [-5.34, 1.03, 16.94], [-7.12, 0.0, 18.39], [-5.34, 1.03, 19.12], [-7.12, 2.06, 19.85], [-5.38, 1.08, 21.29], [-7.14, 2.05, 22.02], [-7.12, 6.07, 22.61], [-7.63, 1.94, 24.14], [-6.97, 0.12, 24.7], [-5.31, 1.17, 25.13], [-8.9, 5.14, 6.7], [-8.91, 3.08, 7.5], [-7.12, 4.11, 8.23], [-8.91, 3.08, 9.64], [-7.13, 4.11, 10.38], [-8.91, 5.14, 11.11], [-7.12, 4.11, 12.57], [-8.91, 5.14, 13.3], [-8.91, 3.09, 14.03], [-8.91, 5.14, 15.48], [-8.91, 3.09, 16.21], [-7.12, 4.11, 16.94], [-8.91, 3.09, 18.39], [-7.12, 4.11, 19.12], [-8.91, 5.14, 19.85], [-7.14, 4.0, 21.29], [-8.94, 5.12, 21.95], [-9.11, 3.32, 22.9], [-8.79, 5.17, 24.69], [-8.9, 3.22, 25.22], [-6.92, 3.4, 26.22], [-3.56, 2.06, 6.7], [-3.57, 6.16, 7.5], [-1.78, 1.03, 8.23], [-3.56, 6.17, 9.64], [-1.79, 1.03, 10.38], [-3.56, 2.06, 11.11], [-1.78, 1.03, 12.57], [-3.56, 2.06, 13.3], [-3.56, 0.0, 14.03], [-3.56, 2.06, 15.48], [-3.56, 0.0, 16.21], [-1.78, 1.03, 16.94], [-3.56, 0.0, 18.39], [-1.78, 1.03, 19.12], [-3.56, 2.06, 19.85], [-1.76, 1.09, 21.43], [-3.66, 1.95, 22.02], [-3.73, 6.07, 22.71], [-3.34, 1.96, 24.12], [-3.57, 6.16, 24.99], [-1.8, 0.85, 26.18], [-5.34, 5.14, 6.7], [-5.35, 3.08, 7.5], [-3.56, 4.11, 8.23], [-5.34, 3.08, 9.64], [-3.57, 4.11, 10.38], [-5.34, 5.14, 11.11], [-3.56, 4.11, 12.57], [-5.34, 5.14, 13.3], [-5.34, 3.09, 14.03], [-5.34, 5.14, 15.48], [-5.34, 3.09, 16.21], [-3.56, 4.11, 16.94], [-5.34, 3.09, 18.39], [-3.56, 4.11, 19.12], [-5.34, 5.14, 19.85], [-3.48, 4.0, 21.38], [-5.33, 4.99, 22.04], [-5.37, 3.02, 22.88], [-5.42, 5.01, 24.33], [-5.03, 3.14, 25.12], [-3.2, 4.15, 25.31], [-10.69, 2.06, 6.7], [-0.0, 6.16, 7.5], [-8.9, 1.03, 8.23], [-10.69, 6.17, 9.64], [-8.91, 1.03, 10.38], [-0.0, 2.06, 11.11], [-8.91, 1.03, 12.57], [0.0, 2.06, 13.3], [-0.0, 0.0, 14.03], [0.0, 2.06, 15.48], [-0.0, 0.0, 16.21], [-8.91, 1.03, 16.94], [-0.0, 0.0, 18.39], [-8.91, 1.03, 19.12], [0.0, 2.06, 19.85], [-8.89, 1.16, 21.3], [-10.62, 2.12, 22.02], [-10.45, 6.16, 22.83], [-10.44, 1.92, 24.65], [-0.0, 6.08, 25.1], [-7.29, 0.33, 26.56], [-1.78, 5.14, 6.7], [-1.78, 3.08, 7.5], [-10.69, 4.11, 8.23], [-1.78, 3.08, 9.64], [-0.01, 4.11, 10.38], [-1.78, 5.14, 11.11], [-0.0, 4.11, 12.57], [-1.78, 5.14, 13.3], [-1.78, 3.09, 14.03], [-1.78, 5.14, 15.48], [-1.78, 3.09, 16.21], [-0.0, 4.11, 16.94], [-1.78, 3.09, 18.39], [0.0, 4.11, 19.12], [-1.78, 5.14, 19.85], [-0.04, 4.14, 21.21], [-1.75, 5.19, 22.11], [-1.44, 3.27, 23.02], [-1.75, 5.93, 24.02], [-1.67, 2.77, 24.96], [-0.46, 4.2, 25.63], [-1.21, 3.41, 45.14], [-2.01, 0.32, 45.14], [-8.88, 0.32, 43.98], [-10.37, 3.4, 43.98], [-7.59, 3.4, 44.14], [-0.98, 0.32, 44.14], [-8.58, 2.32, 44.17], [-10.67, 1.4, 44.17], [-8.58, 4.49, 44.16], [-10.67, 5.41, 44.16], [-1.82, 0.32, 42.88], [-1.4, 3.4, 42.88], [-9.35, 0.32, 42.01], [-9.9, 3.4, 42.01], [-0.95, 3.41, 40.88], [-7.61, 0.32, 40.88], [-10.28, 0.32, 40.88], [-8.97, 3.4, 40.88], [-0.52, 5.38, 40.87], [-8.04, 4.51, 40.87], [-0.52, 1.43, 40.87], [-8.04, 2.3, 40.87], [-9.88, 3.41, 39.75], [-9.37, 0.32, 39.75], [-1.36, 3.41, 38.86], [-1.86, 0.32, 38.86], [-8.95, 0.32, 37.74], [-10.3, 3.4, 37.74], [-7.61, 3.41, 37.74], [-0.95, 0.32, 37.74], [-8.54, 2.3, 37.74], [-0.02, 1.43, 37.74], [-8.54, 4.52, 37.74], [-0.02, 5.38, 37.74], [-1.87, 0.32, 36.61], [-1.35, 3.41, 36.61], [-9.37, 0.32, 35.72], [-9.88, 3.4, 35.72], [-0.94, 3.41, 34.59], [-7.62, 0.32, 34.59], [-10.28, 0.32, 34.59], [-8.97, 3.4, 34.59], [-0.52, 5.38, 34.59], [-8.04, 4.52, 34.59], [-0.53, 1.43, 34.59], [-8.04, 2.29, 34.59], [-9.88, 3.41, 33.47], [-9.37, 0.32, 33.46], [-1.36, 3.41, 32.57], [-1.86, 0.32, 32.57], [-8.96, 0.32, 31.43], [-10.29, 3.41, 31.48], [-7.6, 3.41, 31.44], [-0.96, 0.32, 31.43], [-8.55, 2.3, 31.45], [-0.03, 1.43, 31.44], [-8.55, 4.51, 31.46], [-0.02, 5.38, 31.45], [-1.89, 0.32, 30.32], [-1.37, 3.43, 30.33], [-9.42, 0.29, 29.4], [-9.89, 3.42, 29.5], [-0.91, 3.43, 28.41], [-7.68, 0.27, 28.32], [-10.33, 0.34, 28.26], [-8.95, 3.34, 28.39], [-0.59, 5.39, 28.3], [-8.05, 4.47, 28.38], [-0.58, 1.46, 28.41], [-8.02, 2.25, 28.47], [-9.77, 3.25, 27.23], [-9.65, 0.33, 27.05], [-6.55, 3.41, 45.14], [-7.35, 0.32, 45.14], [-3.54, 0.32, 43.98], [-5.02, 3.4, 43.98], [-2.24, 3.4, 44.14], [-6.32, 0.32, 44.14], [-3.23, 2.32, 44.17], [-5.33, 1.4, 44.17], [-3.23, 4.49, 44.16], [-5.33, 5.41, 44.16], [-7.16, 0.32, 42.88], [-6.75, 3.4, 42.88], [-4.01, 0.32, 42.01], [-4.55, 3.4, 42.01], [-6.29, 3.41, 40.88], [-2.27, 0.32, 40.88], [-4.94, 0.32, 40.88], [-3.63, 3.4, 40.88], [-5.87, 5.38, 40.87], [-2.7, 4.51, 40.87], [-5.87, 1.43, 40.87], [-2.69, 2.3, 40.87], [-4.54, 3.41, 39.75], [-4.03, 0.32, 39.75], [-6.7, 3.41, 38.86], [-7.21, 0.32, 38.86], [-3.61, 0.32, 37.74], [-4.95, 3.4, 37.74], [-2.27, 3.41, 37.74], [-6.29, 0.32, 37.74], [-3.2, 2.3, 37.74], [-5.37, 1.43, 37.74], [-3.2, 4.52, 37.74], [-5.37, 5.38, 37.74], [-7.21, 0.32, 36.61], [-6.7, 3.41, 36.61], [-4.03, 0.32, 35.72], [-4.54, 3.4, 35.72], [-6.28, 3.41, 34.59], [-2.28, 0.32, 34.59], [-4.94, 0.32, 34.59], [-3.62, 3.4, 34.59], [-5.87, 5.38, 34.59], [-2.69, 4.52, 34.59], [-5.87, 1.43, 34.59], [-2.69, 2.29, 34.59], [-4.54, 3.41, 33.47], [-4.03, 0.32, 33.46], [-6.7, 3.41, 32.57], [-7.21, 0.32, 32.57], [-3.61, 0.32, 31.43], [-4.96, 3.41, 31.42], [-2.29, 3.41, 31.47], [-6.3, 0.31, 31.45], [-3.2, 2.3, 31.45], [-5.35, 1.42, 31.44], [-3.21, 4.51, 31.46], [-5.35, 5.39, 31.44], [-7.23, 0.3, 30.36], [-6.67, 3.41, 30.34], [-3.99, 0.31, 29.39], [-4.52, 3.41, 29.4], [-6.31, 3.36, 28.25], [-2.32, 0.35, 28.23], [-4.95, 0.27, 28.27], [-3.66, 3.41, 28.24], [-5.87, 5.34, 28.35], [-2.67, 4.5, 28.16], [-5.86, 1.4, 28.34], [-2.67, 2.35, 28.2], [-4.61, 3.33, 27.16], [-4.02, 0.23, 27.13]], "relaxed_positions_A": [[-7.12, 2.06, 6.7], [-7.13, 6.16, 7.5], [-5.34, 1.03, 8.23], [-7.12, 6.17, 9.64], [-5.35, 1.03, 10.38], [-7.12, 2.06, 11.11], [-5.34, 1.03, 12.57], [-7.12, 2.06, 13.3], [-7.12, 0.0, 14.03], [-7.12, 2.06, 15.48], [-7.12, 0.0, 16.21], [-5.34, 1.03, 16.94], [-7.12, 0.0, 18.39], [-5.34, 1.03, 19.12], [-7.12, 2.06, 19.85], [-5.41, 1.04, 21.31], [-7.14, 2.06, 22.02], [-7.17, 6.01, 22.7], [-7.58, 1.86, 24.02], [-7.05, 0.04, 24.8], [-5.37, 1.16, 25.04], [-8.9, 5.14, 6.7], [-8.91, 3.08, 7.5], [-7.12, 4.11, 8.23], [-8.91, 3.08, 9.64], [-7.13, 4.11, 10.38], [-8.91, 5.14, 11.11], [-7.12, 4.11, 12.57], [-8.91, 5.14, 13.3], [-8.91, 3.09, 14.03], [-8.91, 5.14, 15.48], [-8.91, 3.09, 16.21], [-7.12, 4.11, 16.94], [-8.91, 3.09, 18.39], [-7.12, 4.11, 19.12], [-8.91, 5.14, 19.85], [-7.13, 4.01, 21.27], [-8.95, 5.13, 21.96], [-9.07, 3.31, 22.9], [-8.95, 5.12, 24.78], [-8.73, 3.08, 25.21], [-6.92, 3.74, 26.03], [-3.56, 2.06, 6.7], [-3.57, 6.16, 7.5], [-1.78, 1.03, 8.23], [-3.56, 6.17, 9.64], [-1.79, 1.03, 10.38], [-3.56, 2.06, 11.11], [-1.78, 1.03, 12.57], [-3.56, 2.06, 13.3], [-3.56, 0.0, 14.03], [-3.56, 2.06, 15.48], [-3.56, 0.0, 16.21], [-1.78, 1.03, 16.94], [-3.56, 0.0, 18.39], [-1.78, 1.03, 19.12], [-3.56, 2.06, 19.85], [-1.76, 1.13, 21.44], [-3.68, 1.94, 22.03], [-3.69, 6.07, 22.68], [-3.3, 1.93, 24.1], [-3.6, 6.19, 25.0], [-1.84, 0.94, 26.15], [-5.34, 5.14, 6.7], [-5.35, 3.08, 7.5], [-3.56, 4.11, 8.23], [-5.34, 3.08, 9.64], [-3.57, 4.11, 10.38], [-5.34, 5.14, 11.11], [-3.56, 4.11, 12.57], [-5.34, 5.14, 13.3], [-5.34, 3.09, 14.03], [-5.34, 5.14, 15.48], [-5.34, 3.09, 16.21], [-3.56, 4.11, 16.94], [-5.34, 3.09, 18.39], [-3.56, 4.11, 19.12], [-5.34, 5.14, 19.85], [-3.46, 3.98, 21.4], [-5.35, 5.02, 22.07], [-5.37, 3.02, 22.86], [-5.44, 5.04, 24.27], [-5.09, 3.16, 25.07], [-3.31, 4.14, 25.12], [-10.69, 2.06, 6.7], [-0.0, 6.16, 7.5], [-8.9, 1.03, 8.23], [-10.69, 6.17, 9.64], [-8.91, 1.03, 10.38], [-0.0, 2.06, 11.11], [-8.91, 1.03, 12.57], [0.0, 2.06, 13.3], [0.0, 0.0, 14.03], [0.0, 2.06, 15.48], [0.0, 0.0, 16.21], [-8.91, 1.03, 16.94], [0.0, 0.0, 18.39], [-8.91, 1.03, 19.12], [0.0, 2.06, 19.85], [-8.88, 1.14, 21.28], [-10.62, 2.11, 22.04], [-10.46, 6.21, 22.81], [-10.46, 1.94, 24.75], [-0.06, 6.11, 25.24], [-7.67, 1.13, 26.34], [-1.78, 5.14, 6.7], [-1.78, 3.08, 7.5], [-10.69, 4.11, 8.23], [-1.78, 3.08, 9.64], [-0.01, 4.11, 10.38], [-1.78, 5.14, 11.11], [0.0, 4.11, 12.57], [-1.78, 5.14, 13.3], [-1.78, 3.09, 14.03], [-1.78, 5.14, 15.48], [-1.78, 3.09, 16.21], [0.0, 4.11, 16.94], [-1.78, 3.09, 18.39], [0.0, 4.11, 19.12], [-1.78, 5.14, 19.85], [-0.03, 4.14, 21.21], [-1.74, 5.19, 22.16], [-1.33, 3.32, 23.11], [-1.73, 5.84, 24.09], [-1.72, 2.82, 25.03], [-0.99, 4.33, 26.16], [-1.29, 3.78, 45.03], [-2.09, 0.7, 45.03], [-8.96, 0.7, 43.88], [-10.45, 3.78, 43.88], [-7.66, 3.78, 44.04], [-1.05, 0.7, 44.04], [-8.65, 2.7, 44.06], [-10.75, 1.78, 44.06], [-8.65, 4.86, 44.06], [-10.75, 5.79, 44.06], [-1.89, 0.7, 42.77], [-1.48, 3.78, 42.78], [-9.43, 0.7, 41.9], [-9.98, 3.78, 41.9], [-1.03, 3.78, 40.77], [-7.69, 0.7, 40.77], [-10.36, 0.7, 40.77], [-9.05, 3.78, 40.77], [-0.6, 5.76, 40.77], [-8.12, 4.89, 40.77], [-0.6, 1.81, 40.77], [-8.12, 2.67, 40.77], [-9.96, 3.78, 39.65], [-9.45, 0.7, 39.65], [-1.43, 3.79, 38.76], [-1.94, 0.7, 38.76], [-9.03, 0.7, 37.63], [-10.37, 3.78, 37.63], [-7.69, 3.79, 37.63], [-1.03, 0.7, 37.63], [-8.62, 2.67, 37.63], [-0.1, 1.81, 37.63], [-8.62, 4.9, 37.63], [-0.1, 5.76, 37.63], [-1.94, 0.7, 36.5], [-1.43, 3.78, 36.5], [-9.45, 0.7, 35.61], [-9.96, 3.78, 35.61], [-1.02, 3.79, 34.49], [-7.7, 0.7, 34.49], [-10.36, 0.7, 34.49], [-9.04, 3.78, 34.49], [-0.6, 5.76, 34.49], [-8.12, 4.89, 34.49], [-0.6, 1.81, 34.49], [-8.11, 2.67, 34.49], [-9.96, 3.78, 33.36], [-9.45, 0.7, 33.36], [-1.43, 3.79, 32.47], [-1.94, 0.7, 32.47], [-9.02, 0.69, 31.34], [-10.38, 3.78, 31.35], [-7.69, 3.79, 31.34], [-1.03, 0.71, 31.34], [-8.62, 2.68, 31.32], [-0.08, 1.8, 31.34], [-8.64, 4.88, 31.34], [-0.1, 5.76, 31.32], [-1.99, 0.75, 30.24], [-1.43, 3.76, 30.21], [-9.44, 0.67, 29.32], [-9.97, 3.8, 29.32], [-0.94, 3.77, 28.16], [-7.77, 0.64, 28.16], [-10.43, 0.63, 28.28], [-8.99, 3.68, 28.27], [-0.7, 5.74, 28.44], [-8.1, 4.83, 28.19], [-0.63, 1.79, 28.29], [-8.04, 2.62, 28.47], [-9.71, 3.47, 27.07], [-9.78, 0.43, 27.05], [-6.63, 3.78, 45.03], [-7.43, 0.7, 45.03], [-3.61, 0.7, 43.88], [-5.1, 3.78, 43.88], [-2.32, 3.78, 44.04], [-6.4, 0.7, 44.04], [-3.31, 2.7, 44.06], [-5.41, 1.78, 44.06], [-3.31, 4.86, 44.06], [-5.41, 5.79, 44.06], [-7.24, 0.7, 42.77], [-6.82, 3.78, 42.78], [-4.08, 0.7, 41.9], [-4.63, 3.78, 41.9], [-6.37, 3.78, 40.77], [-2.35, 0.7, 40.77], [-5.01, 0.7, 40.77], [-3.7, 3.78, 40.77], [-5.94, 5.76, 40.77], [-2.77, 4.89, 40.77], [-5.95, 1.81, 40.77], [-2.77, 2.67, 40.77], [-4.61, 3.78, 39.65], [-4.1, 0.7, 39.65], [-6.78, 3.79, 38.76], [-7.29, 0.7, 38.76], [-3.69, 0.7, 37.63], [-5.03, 3.78, 37.63], [-2.35, 3.79, 37.63], [-6.37, 0.7, 37.63], [-3.27, 2.67, 37.63], [-5.44, 1.81, 37.63], [-3.28, 4.9, 37.63], [-5.44, 5.76, 37.63], [-7.29, 0.7, 36.5], [-6.78, 3.78, 36.5], [-4.1, 0.7, 35.61], [-4.61, 3.78, 35.61], [-6.36, 3.79, 34.49], [-2.36, 0.7, 34.49], [-5.02, 0.7, 34.49], [-3.7, 3.78, 34.49], [-5.95, 5.76, 34.49], [-2.77, 4.89, 34.49], [-5.95, 1.81, 34.49], [-2.77, 2.67, 34.49], [-4.61, 3.78, 33.36], [-4.1, 0.7, 33.36], [-6.78, 3.79, 32.47], [-7.29, 0.7, 32.47], [-3.7, 0.7, 31.36], [-5.02, 3.79, 31.35], [-2.34, 3.78, 31.33], [-6.38, 0.69, 31.33], [-3.29, 2.68, 31.36], [-5.44, 1.81, 31.33], [-3.28, 4.89, 31.33], [-5.42, 5.76, 31.36], [-7.29, 0.66, 30.23], [-6.73, 3.83, 30.24], [-4.12, 0.67, 29.29], [-4.59, 3.76, 29.3], [-6.35, 3.71, 28.23], [-2.39, 0.67, 28.22], [-5.02, 0.63, 28.13], [-3.71, 3.76, 28.14], [-6.0, 5.73, 28.06], [-2.76, 4.86, 28.12], [-5.95, 1.75, 28.16], [-2.72, 2.69, 28.02], [-4.69, 3.67, 27.07], [-4.06, 0.56, 27.04]], "largest_force_eV_per_A": 0.122}, "notes_on_the_results": {"warnings": ["The joined cell has rearranged, moving an atom of O in HfO₂ by 1.4 Å, and another search could end elsewhere."]}, "run_times": ["structure search with the learned potential PET-MAD and D3 (270 atoms): 1,251 s on 16 vCPUs (AMD EPYC).", "r²SCAN+rVV10 potentials and edges of a bulk crystal in our DFT code, 2 runs (3 to 12 atoms): 6 to 7 s each on 16 vCPUs (AMD EPYC, Intel Xeon).", "HSE06 band edges of a bulk crystal in our DFT code, 2 runs (3 to 12 atoms): 8 to 11 s each on 16 vCPUs (AMD EPYC, Intel Xeon).", "r²SCAN+rVV10 relaxation of a slab in our DFT code, 4 runs (126 to 270 atoms): 87 to 3,917 s each on 16 vCPUs (AMD EPYC, Intel Xeon).", "r²SCAN+rVV10 single point of a slab in our DFT code, 3 runs (126 to 270 atoms): 40 to 362 s each on 16 vCPUs (AMD EPYC, Intel Xeon)."]}